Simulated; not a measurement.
{"series": "Diffusion of Sc along the Σ5 (310)[001] symmetric tilt boundary of metals", "what_changes": "the host", "about": "These values are gathered from the members' own records, and the series may have further members that aren't given here. A pair of members is compared in the methods that have both. The methods disagree on it if two put it in opposite orders, each by more than any stated margin, and it's otherwise too close to tell if one is within that margin. Signs are counted likewise. A percentage is null where the mean size is within the margin. Agreement between methods doesn't show that they're right.", "quantities": [{"quantity": "activation energy in the easiest direction, in eV", "methods_and_checks": ["r²SCAN forms and saddles in the DFT code, from a learned potential's search, with the other methods as single points on those structures, scaled to their own lattices. They're at 0 K, with one defect in a small periodic cell. Each activation energy counts from the lowest state in its own cell, so a boundary that binds the mover can have a higher one than the crystal and still carry more. H, B, C, N and O were made to travel only as interstitials. This sort missed its lab check, of activation energies in metals. Differences between guests in one metal were off by 0.41 eV, or 148% of their measured size. Differences between metals' self-diffusion were off by 0.50 eV, or 54% of their measured size. Most guests' measurements are of the triple product, which includes segregation, and were compared with the route's top over the guest in the perfect crystal. The median of three of our higher-energy boundaries stood for a polycrystal. Each was taken in its easiest direction, though a real polycrystal needs the harder ones too."], "members": [{"member": "Cu (fcc)", "note": "For Sc in place of Cu, with one Cu vacancy, at the boundary: in this narrow cell it can travel through its periodic image, by a closed row of displaced atoms or by leaving a part of itself behind, which is no lone defect's route. Such forms, and the hops whose proposed paths do so, were set aside. For Sc as an interstitial, or on a site beside an interstitial Cu atom, at the boundary: in this narrow cell it can travel through its periodic image, by a closed row of displaced atoms or by leaving a part of itself behind, which is no lone defect's route. Such forms, and the hops whose proposed paths do so, were set aside. For Sc as an interstitial, or on a site beside an interstitial Cu atom, at the boundary: its highest hop along [001] moves 7 atoms at once, by 12.9 Å in all, in a cell only 9.1 Å wide, so its barrier may depend on that width.", "r²SCAN": 2.01, "PBEsol": 2.02, "RPBE": 1.74}, {"member": "Mo (bcc)", "note": "For Sc as an interstitial, or on a site beside an interstitial Mo atom, at the boundary: its highest hop along [001] moves 5 atoms at once, by 9.0 Å in all, in a cell only 9.3 Å wide, so its barrier may depend on that width.", "r²SCAN": 2.88, "PBEsol": 2.74, "RPBE": 2.63}, {"member": "Rh (fcc)", "note": "For Sc as an interstitial, or on a site beside an interstitial Rh atom, at the boundary: its highest hop along [001] moves 7 atoms at once, by 9.2 Å in all, in a cell only 9.7 Å wide, so its barrier may depend on that width.", "r²SCAN": 2.13, "PBEsol": 2.25, "RPBE": 1.97}, {"member": "Ir (fcc)", "r²SCAN": 3.29, "PBEsol": 3.29, "RPBE": 3.05}], "agreement": {"margin": 0.05, "all methods": {"on_each_member's_sign": {"agree": 4, "disagree": 0}, "on_each_pair's_order": {"agree": 6, "disagree": 0}}, "PBEsol against r²SCAN": {"on_each_member's_sign": {"agree": 4, "disagree": 0}, "on_each_pair's_order": {"agree": 6, "disagree": 0}, "mean_difference": -0.0025, "mean_absolute_difference_as_percent_of_the_mean_size": 2.6, "mean_absolute_difference_in_changes_between_members_as_percent_of_their_mean_size": 17.2}, "RPBE against r²SCAN": {"on_each_member's_sign": {"agree": 4, "disagree": 0}, "on_each_pair's_order": {"agree": 6, "disagree": 0}, "mean_difference": -0.23, "mean_absolute_difference_as_percent_of_the_mean_size": 8.9, "mean_absolute_difference_in_changes_between_members_as_percent_of_their_mean_size": 7.4}}}, {"quantity": "segregation energy of the lowest state, in eV (negative where it's bound)", "methods_and_checks": ["r²SCAN forms and saddles in the DFT code, from a learned potential's search, with the other methods as single points on those structures, scaled to their own lattices. They're at 0 K, with one defect in a small periodic cell. Each activation energy counts from the lowest state in its own cell, so a boundary that binds the mover can have a higher one than the crystal and still carry more. H, B, C, N and O were made to travel only as interstitials. This sort missed its lab check, of activation energies in metals. Differences between guests in one metal were off by 0.41 eV, or 148% of their measured size. Differences between metals' self-diffusion were off by 0.50 eV, or 54% of their measured size. Most guests' measurements are of the triple product, which includes segregation, and were compared with the route's top over the guest in the perfect crystal. The median of three of our higher-energy boundaries stood for a polycrystal. Each was taken in its easiest direction, though a real polycrystal needs the harder ones too."], "members": [{"member": "Cu (fcc)", "note": "For Sc in place of Cu, with one Cu vacancy, at the boundary: in this narrow cell it can travel through its periodic image, by a closed row of displaced atoms or by leaving a part of itself behind, which is no lone defect's route. Such forms, and the hops whose proposed paths do so, were set aside. For Sc as an interstitial, or on a site beside an interstitial Cu atom, at the boundary: in this narrow cell it can travel through its periodic image, by a closed row of displaced atoms or by leaving a part of itself behind, which is no lone defect's route. Such forms, and the hops whose proposed paths do so, were set aside. For Sc as an interstitial, or on a site beside an interstitial Cu atom, at the boundary: its highest hop along [001] moves 7 atoms at once, by 12.9 Å in all, in a cell only 9.1 Å wide, so its barrier may depend on that width.", "r²SCAN": -1.44, "PBEsol": -1.42, "RPBE": -1.22}, {"member": "Mo (bcc)", "note": "For Sc as an interstitial, or on a site beside an interstitial Mo atom, at the boundary: its highest hop along [001] moves 5 atoms at once, by 9.0 Å in all, in a cell only 9.3 Å wide, so its barrier may depend on that width.", "r²SCAN": -0.33, "PBEsol": -0.28, "RPBE": -0.31}, {"member": "Rh (fcc)", "note": "For Sc as an interstitial, or on a site beside an interstitial Rh atom, at the boundary: its highest hop along [001] moves 7 atoms at once, by 9.2 Å in all, in a cell only 9.7 Å wide, so its barrier may depend on that width.", "r²SCAN": -0.77, "PBEsol": -0.88, "RPBE": -0.76}, {"member": "Ir (fcc)", "r²SCAN": -1.07, "PBEsol": -1.12, "RPBE": -1.06}], "agreement": {"margin": 0.05, "all methods": {"on_each_member's_sign": {"agree": 4, "disagree": 0}, "on_each_pair's_order": {"agree": 6, "disagree": 0}}, "PBEsol against r²SCAN": {"on_each_member's_sign": {"agree": 4, "disagree": 0}, "on_each_pair's_order": {"agree": 6, "disagree": 0}, "mean_difference": -0.0225, "mean_absolute_difference_as_percent_of_the_mean_size": 6.4, "mean_absolute_difference_in_changes_between_members_as_percent_of_their_mean_size": 15.2}, "RPBE against r²SCAN": {"on_each_member's_sign": {"agree": 4, "disagree": 0}, "on_each_pair's_order": {"agree": 6, "disagree": 0}, "mean_difference": 0.065, "mean_absolute_difference_as_percent_of_the_mean_size": 7.2, "mean_absolute_difference_in_changes_between_members_as_percent_of_their_mean_size": 17.6}}}, {"quantity": "activation energy in the easiest direction less the perfect crystal's, in eV", "methods_and_checks": ["r²SCAN forms and saddles in the DFT code, from a learned potential's search, with the other methods as single points on those structures, scaled to their own lattices. They're at 0 K, with one defect in a small periodic cell. Each activation energy counts from the lowest state in its own cell, so a boundary that binds the mover can have a higher one than the crystal and still carry more. H, B, C, N and O were made to travel only as interstitials. This sort missed its lab check, of activation energies in metals. Differences between guests in one metal were off by 0.41 eV, or 148% of their measured size. Differences between metals' self-diffusion were off by 0.50 eV, or 54% of their measured size. Most guests' measurements are of the triple product, which includes segregation, and were compared with the route's top over the guest in the perfect crystal. The median of three of our higher-energy boundaries stood for a polycrystal. Each was taken in its easiest direction, though a real polycrystal needs the harder ones too."], "members": [{"member": "Cu (fcc)", "note": "For Sc in place of Cu, with one Cu vacancy, at the boundary: in this narrow cell it can travel through its periodic image, by a closed row of displaced atoms or by leaving a part of itself behind, which is no lone defect's route. Such forms, and the hops whose proposed paths do so, were set aside. For Sc as an interstitial, or on a site beside an interstitial Cu atom, at the boundary: in this narrow cell it can travel through its periodic image, by a closed row of displaced atoms or by leaving a part of itself behind, which is no lone defect's route. Such forms, and the hops whose proposed paths do so, were set aside. For Sc as an interstitial, or on a site beside an interstitial Cu atom, at the boundary: its highest hop along [001] moves 7 atoms at once, by 12.9 Å in all, in a cell only 9.1 Å wide, so its barrier may depend on that width.", "r²SCAN": 0.39, "PBEsol": 0.28, "RPBE": 0.32}, {"member": "Mo (bcc)", "note": "For Sc as an interstitial, or on a site beside an interstitial Mo atom, at the boundary: its highest hop along [001] moves 5 atoms at once, by 9.0 Å in all, in a cell only 9.3 Å wide, so its barrier may depend on that width.", "r²SCAN": -1.49, "PBEsol": -1.48, "RPBE": -1.29}, {"member": "Rh (fcc)", "note": "For Sc as an interstitial, or on a site beside an interstitial Rh atom, at the boundary: its highest hop along [001] moves 7 atoms at once, by 9.2 Å in all, in a cell only 9.7 Å wide, so its barrier may depend on that width.", "r²SCAN": -1.38, "PBEsol": -1.6, "RPBE": -1.27}, {"member": "Ir (fcc)", "r²SCAN": -0.89, "PBEsol": -1.25, "RPBE": -0.86}], "agreement": {"margin": 0.05, "all methods": {"on_each_member's_sign": {"agree": 4, "disagree": 0}, "on_each_pair's_order": {"agree": 5, "disagree": 1}}, "PBEsol against r²SCAN": {"on_each_member's_sign": {"agree": 4, "disagree": 0}, "on_each_pair's_order": {"agree": 5, "disagree": 1}, "mean_difference": -0.17, "mean_absolute_difference_as_percent_of_the_mean_size": 16.9, "mean_absolute_difference_in_changes_between_members_as_percent_of_their_mean_size": 19.9}, "RPBE against r²SCAN": {"on_each_member's_sign": {"agree": 4, "disagree": 0}, "on_each_pair's_order": {"agree": 5, "disagree": 0, "too_close_to_tell": 1}, "mean_difference": 0.0675, "mean_absolute_difference_as_percent_of_the_mean_size": 9.9, "mean_absolute_difference_in_changes_between_members_as_percent_of_their_mean_size": 14.5}}}, {"quantity": "activation energy of that mover's dilute flux in the easiest direction less the perfect crystal's, in eV (with the segregation energy counted)", "methods_and_checks": ["r²SCAN forms and saddles in the DFT code, from a learned potential's search, with the other methods as single points on those structures, scaled to their own lattices. They're at 0 K, with one defect in a small periodic cell. Each activation energy counts from the lowest state in its own cell, so a boundary that binds the mover can have a higher one than the crystal and still carry more. H, B, C, N and O were made to travel only as interstitials. This sort missed its lab check, of activation energies in metals. Differences between guests in one metal were off by 0.41 eV, or 148% of their measured size. Differences between metals' self-diffusion were off by 0.50 eV, or 54% of their measured size. Most guests' measurements are of the triple product, which includes segregation, and were compared with the route's top over the guest in the perfect crystal. The median of three of our higher-energy boundaries stood for a polycrystal. Each was taken in its easiest direction, though a real polycrystal needs the harder ones too."], "members": [{"member": "Cu (fcc)", "note": "For Sc in place of Cu, with one Cu vacancy, at the boundary: in this narrow cell it can travel through its periodic image, by a closed row of displaced atoms or by leaving a part of itself behind, which is no lone defect's route. Such forms, and the hops whose proposed paths do so, were set aside. For Sc as an interstitial, or on a site beside an interstitial Cu atom, at the boundary: in this narrow cell it can travel through its periodic image, by a closed row of displaced atoms or by leaving a part of itself behind, which is no lone defect's route. Such forms, and the hops whose proposed paths do so, were set aside. For Sc as an interstitial, or on a site beside an interstitial Cu atom, at the boundary: its highest hop along [001] moves 7 atoms at once, by 12.9 Å in all, in a cell only 9.1 Å wide, so its barrier may depend on that width.", "r²SCAN": -1.05, "PBEsol": -1.14, "RPBE": -0.89}, {"member": "Mo (bcc)", "note": "For Sc as an interstitial, or on a site beside an interstitial Mo atom, at the boundary: its highest hop along [001] moves 5 atoms at once, by 9.0 Å in all, in a cell only 9.3 Å wide, so its barrier may depend on that width.", "r²SCAN": -1.83, "PBEsol": -1.76, "RPBE": -1.6}, {"member": "Rh (fcc)", "note": "For Sc as an interstitial, or on a site beside an interstitial Rh atom, at the boundary: its highest hop along [001] moves 7 atoms at once, by 9.2 Å in all, in a cell only 9.7 Å wide, so its barrier may depend on that width.", "r²SCAN": -2.16, "PBEsol": -2.48, "RPBE": -2.04}, {"member": "Ir (fcc)", "r²SCAN": -1.96, "PBEsol": -2.37, "RPBE": -1.92}], "agreement": {"margin": 0.05, "all methods": {"on_each_member's_sign": {"agree": 4, "disagree": 0}, "on_each_pair's_order": {"agree": 6, "disagree": 0}}, "PBEsol against r²SCAN": {"on_each_member's_sign": {"agree": 4, "disagree": 0}, "on_each_pair's_order": {"agree": 6, "disagree": 0}, "mean_difference": -0.187, "mean_absolute_difference_as_percent_of_the_mean_size": 12.7, "mean_absolute_difference_in_changes_between_members_as_percent_of_their_mean_size": 48.3}, "RPBE against r²SCAN": {"on_each_member's_sign": {"agree": 4, "disagree": 0}, "on_each_pair's_order": {"agree": 6, "disagree": 0}, "mean_difference": 0.138, "mean_absolute_difference_as_percent_of_the_mean_size": 7.9, "mean_absolute_difference_in_changes_between_members_as_percent_of_their_mean_size": 17.6}}}]}